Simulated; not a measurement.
{"series": "Adsorption of the hydrogen halides on amorphous Ta₂O₅ with 4.7 OH per nm²", "what_changes": "the halogen", "about": "These values are gathered from the members' own records, and the series may have further members that aren't given here. A pair of members is compared in the methods that have both. The methods disagree on it if two put it in opposite orders, each by more than any stated margin, and it's otherwise too close to tell if one is within that margin. Signs are counted likewise. A percentage is null where the mean size is within the margin. Agreement between methods doesn't show that they're right.", "quantities": [{"quantity": "adsorption energy, in eV", "methods_and_checks": ["Plane-wave PAW DFT, with one adsorbate in a periodic slab's cell. A learned potential proposed the poses, r²SCAN+rVV10 relaxed the best, and the other functionals took its lowest structure, which they relaxed again on metals and left as it was elsewhere, so another form may be lower in them. Each value is for the lowest structure found in which the adsorbate stays whole, counted from the clean slab and the free adsorbate, and is negative for binding. A member that reacted in every start, or in effect in its lowest structure, is missing. Reactions weren't searched for and no barrier was calculated, so a member with no remark on a lower product may be only metastable too. Members can also differ in their cell, as each one's coverage shows, and unlike surfaces in their slab's thickness and in how fully they're ended."], "members": [{"member": "HF", "note": "0.8 per nm²; hydrogen-bonded, reaching below the outermost atoms; counted from a metastable form of the clean slab; its class is unchecked against measurements", "r²SCAN+rVV10": -0.91, "rev-vdW-DF2": -0.86, "RPBE-D3": -0.8, "HSE06-D3": -0.88, "ωB97M-V": -0.81}, {"member": "HCl", "note": "0.8 per nm²; hydrogen-bonded, reaching below the outermost atoms; counted from a metastable form of the clean slab; the search also met a lower product of a reaction, at -1.37 eV in r²SCAN+rVV10; its class is unchecked against measurements", "r²SCAN+rVV10": -0.48, "rev-vdW-DF2": -0.44, "RPBE-D3": -0.51, "HSE06-D3": -0.53, "ωB97M-V": -0.45}, {"member": "HBr", "note": "0.8 per nm²; hydrogen-bonded, reaching below the outermost atoms; counted from a metastable form of the clean slab; the search also met a lower product of a reaction, at -1.45 eV in r²SCAN+rVV10; its class is unchecked against measurements", "r²SCAN+rVV10": -0.48, "rev-vdW-DF2": -0.43, "RPBE-D3": -0.53, "HSE06-D3": -0.54, "ωB97M-V": -0.4}], "agreement": {"margin": 0.05, "all methods": {"on_each_member's_sign": {"agree": 3, "disagree": 0}, "on_each_pair's_order": {"agree": 2, "disagree": 0, "too_close_to_tell": 1}}, "rev-vdW-DF2 against r²SCAN+rVV10": {"on_each_member's_sign": {"agree": 3, "disagree": 0}, "on_each_pair's_order": {"agree": 2, "disagree": 0, "too_close_to_tell": 1}, "mean_difference": 0.0467, "mean_absolute_difference_as_percent_of_the_mean_size": 7.5, "mean_absolute_difference_in_changes_between_members_as_percent_of_their_mean_size": 2.3}, "RPBE-D3 against r²SCAN+rVV10": {"on_each_member's_sign": {"agree": 3, "disagree": 0}, "on_each_pair's_order": {"agree": 2, "disagree": 0, "too_close_to_tell": 1}, "mean_difference": 0.01, "mean_absolute_difference_as_percent_of_the_mean_size": 10.2, "mean_absolute_difference_in_changes_between_members_as_percent_of_their_mean_size": 37.2}, "HSE06-D3 against r²SCAN+rVV10": {"on_each_member's_sign": {"agree": 3, "disagree": 0}, "on_each_pair's_order": {"agree": 2, "disagree": 0, "too_close_to_tell": 1}, "mean_difference": -0.0267, "mean_absolute_difference_as_percent_of_the_mean_size": 7.5, "mean_absolute_difference_in_changes_between_members_as_percent_of_their_mean_size": 20.9}, "ωB97M-V against r²SCAN+rVV10": {"on_each_member's_sign": {"agree": 3, "disagree": 0}, "on_each_pair's_order": {"agree": 2, "disagree": 0, "too_close_to_tell": 1}, "mean_difference": 0.07, "mean_absolute_difference_as_percent_of_the_mean_size": 11.2, "mean_absolute_difference_in_changes_between_members_as_percent_of_their_mean_size": 16.3}}}]}